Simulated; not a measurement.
{"material": "Pnnm RuSb₂(010) on P2₁/c Ba₂TiO₄(001)", "family": "junctions of semiconductors and insulators", "design": {"substrate": "Ba2TiO4", "film": "RuSb2", "fit": 1}, "method": "One abrupt interface between two stoichiometric slabs in vacuum, at 0 K, with the film strained to the substrate. Indices are on the axes of each space group's standard setting. Each crystal was relaxed beforehand in r²SCAN+rVV10 in VASP. The learned potential PET-MAD ranked its faces and endings, and with D3 chose the arrangement, and but for magnetic metals and some other magnets set the film's thinning and inner displacements and each slab's far face, which DFT holds as they are. r²SCAN+rVV10 in our DFT code (PAW, 480 eV, dipole correction) relaxed up to 6 Å on each side of the interface, and the same atoms of each slab alone, for up to three pairs of endings. The values are those of the pair with the highest work of separation less the cost of its two cuts, which is the potential's less what the bare slabs gain in DFT. Band edges are those of the unstrained bulk crystals in HSE06, plus any spin–orbit shift from r²SCAN in VASP, lined up by the atoms' potentials in each slab's middle, and followed to the interface along any field there.", "check_against_measurements": {"summary": "The valence offsets were compared with published measurements on 103 pairs, whatever face was measured, and the conduction offsets on 40, many of them derived from measured gaps. They were 0.91 and 0.93 eV off (root mean square). Half of the valence offsets were within 0.38 eV, but 19 missed by over 1 eV, and the worst by 3.9 eV. Sorted afterwards, those with a face that is said to be made neutral by a partly filled plane, or with a warning of a field, did no better than predicting no change, and those with a gap of over 6 eV were about 1.2 eV off. The work and the dipole are unchecked. About a fifth of the library was added after this comparison: most of its magnets, ordered alloys and semimetals, every crystal of over 24 atoms, and those with Pr, Nd or a noble gas.", "properties": {"valence offset": {"bar": "missed, with a mean error in a change of 0.92 eV, against a bar of 0.35 and 1.76 for predicting no change", "least_change_taken_as_resolved": "0.95 eV"}, "conduction offset": {"bar": "missed, with a mean error in a change of 0.70 eV, against a bar of 0.35 and 1.42 for predicting no change", "least_change_taken_as_resolved": "0.95 eV"}}}, "warnings": ["Only those faces of Ba₂TiO₄ that have small cells were tried, so it may have one of lower energy.", "Nothing tests how far the two crystals would react in time, or whether this interface could be grown. Other faces, endings or oxygen contents can give very different values."], "caution": "Some of these results are doubtful; see the notes after them.", "substrate": {"formula": "Ba2TiO4", "space_group": "P2_1/c", "lattice_lengths_A": [6.095, 7.654, 11.82], "face": "(001)", "cells_in_the_ending": 1, "outer_planes_before_relaxing": "BaO, O at 0.6 Å, BaTiO₂ at 1.3 Å, BaTiO₂ at 2.9 Å", "on_the_relaxed_bare_face": "each element's outermost atom lies at a depth of 0.0 Å for Ba, 0.4 Å for O and 1.1 Å for Ti", "hse06_gap_eV": 5.76, "r2scan_rvv10_gap_without_spin_orbit_coupling_eV": 4.77, "spin_orbit_coupling_included": true, "bare_ionisation_energy_eV": 5.33, "bare_electron_affinity_eV": -0.44}, "film": {"formula": "RuSb2", "space_group": "Pnnm", "lattice_lengths_A": [5.96, 6.696, 3.201], "face": "(010)", "cells_in_the_ending": 1, "outer_planes_before_relaxing": "Sb, Ru at 0.9 Å, Sb at 1.9 Å", "on_the_relaxed_bare_face": "each element's outermost atom lies at a depth of 0.0 Å for Sb and 1.2 Å for Ru", "note": "The lattice lengths are the unstrained crystal's, and the bare levels the strained film's.", "hse06_gap_eV": 0.52, "r2scan_rvv10_gap_without_spin_orbit_coupling_eV": 0.17, "spin_orbit_coupling_included": true, "bare_ionisation_energy_eV": 5.34, "bare_electron_affinity_eV": 4.82}, "fit": "5 cells of RuSb₂(010) on 2 of Ba₂TiO₄(001), with [100] along [100], in 93.3 Å² and 217 atoms; the film is strained by +2.3% and −4.4% in the plane and −0.2% along its normal", "values": {"valence_offset_eV": 2.04, "conduction_offset_eV": -3.2, "work_of_separation_J_per_m2": 0.55, "shortest_distance_across_A": 2.0, "interface_dipole_eV": 2.05, "alignment": "straddling (type I), with the lower conduction edge in RuSb₂ and the higher valence edge in RuSb₂"}, "standard_errors": {}, "definitions": {"valence_offset_eV": "The film's valence edge less the substrate's.", "conduction_offset_eV": "The film's conduction edge less the substrate's.", "work_of_separation_J_per_m2": "The energy to part the interface into two relaxed slabs, with the film still strained.", "shortest_distance_across_A": "The shortest distance between an atom of the substrate and one of the film.", "interface_dipole_eV": "How far joining raises the film's levels against the substrate's, from where a common vacuum level puts them."}, "search": ["the learned potential PET-MAD, with D3's dispersion, relaxed 32 placings, and has a work of separation of 0.64 J/m² for this one", "Ba₂TiO₄ ends, before relaxing and in one cell of its face, in BaO, O at 0.6 Å, BaTiO₂ at 1.3 Å, BaTiO₂ at 2.9 Å", "RuSb₂ ends, before relaxing and in one cell of its face, in Sb, Ru at 0.9 Å, Sb at 1.9 Å"], "other_endings": [], "bonding": "shortest distance across 2.00 Å (Sb–O, the film's atom first); contacts within 1.17 times their covalent radii and 0.7 Å of both atoms' shortest: Sb–O 1.1 per nm² at 2.00 Å, Sb–Ba 6.4 per nm² at 3.59–3.90 Å, Ru–Ba 3.2 per nm² at 3.66–4.05 Å", "structure": {"cell_A": [[6.096, 0.0, 0.0], [0.0, 15.307, 0.0], [0.0, 0.0, 57.6]], "symbols": "Ba O O Ti Ba O O O O Ba Ti O O Ba Ba O O Ti Ba O O O O Ba Ti O O Ba Ba O O Ti Ba O O O O Ba Ti O O Ba Ba O O Ti Ba O O O O Ba Ti O O Ba Ba O O Ti Ba O O O O Ba Ti O O Ba Ba O O Ti Ba O O O O Ba Ti O O Ba Ba O O Ti Ba O O O O Ba Ti O O Ba Ba O O Ti Ba O O O O Ba Ti O O Ba Sb Ru Sb Sb Ru Sb Sb Ru Sb Sb Ru Sb Sb Ru Sb Sb Ru Sb Sb Ru Sb Sb Ru Sb Sb Ru Sb Sb Ru Sb Sb Ru Sb Sb Ru Sb Sb Ru Sb Sb Ru Sb Sb Ru Sb Sb Ru Sb Sb Ru Sb Sb Ru Sb Sb Ru Sb Sb Ru Sb Sb Ru Sb Sb Ru Sb Sb Ru Sb Sb Ru Sb Sb Ru Sb Sb Ru Sb Sb Ru Sb Sb Ru Sb Sb Ru Sb Sb Ru Sb Sb Ru Sb Sb Ru Sb Sb Ru Sb Sb Ru Sb Sb Ru Sb", "substrate_atoms": 112, "positions_from_the_learned_potential_A": [[0.07, 3.53, 6.81], [4.51, 1.7, 7.21], [1.51, 1.34, 7.32], [2.96, 2.2, 7.95], [2.85, 6.55, 8.02], [5.45, 5.92, 7.89], [2.6, 4.0, 7.82], [0.0, 3.62, 9.49], [3.13, 1.5, 9.64], [5.88, 1.07, 9.48], [5.78, 5.39, 9.57], [1.18, 6.27, 10.14], [4.34, 5.86, 10.6], [2.5, 3.82, 10.87], [2.73, 0.0, 11.94], [0.94, 2.03, 12.06], [4.09, 2.49, 12.57], [5.62, 1.69, 13.15], [5.46, 5.03, 13.23], [2.04, 5.21, 13.25], [5.35, 7.57, 13.31], [2.63, 0.08, 14.73], [5.93, 2.44, 14.79], [2.52, 2.62, 14.81], [2.35, 5.97, 14.89], [3.88, 5.17, 15.47], [0.94, 5.62, 15.98], [5.24, 7.65, 16.1], [5.47, 3.82, 17.18], [3.67, 1.79, 17.3], [0.73, 1.34, 17.81], [2.26, 2.14, 18.39], [2.1, 6.45, 18.47], [4.78, 6.27, 18.49], [1.98, 3.91, 18.55], [5.36, 3.74, 19.97], [2.57, 1.38, 20.03], [5.25, 1.21, 20.05], [5.08, 5.51, 20.13], [0.52, 6.31, 20.71], [3.67, 5.86, 21.22], [1.88, 3.83, 21.34], [2.12, 0.01, 22.4], [0.31, 2.09, 22.6], [3.47, 2.55, 23.04], [4.96, 1.65, 23.63], [4.84, 4.97, 23.71], [1.37, 5.31, 24.0], [4.74, 7.49, 23.85], [2.03, 0.22, 25.19], [5.27, 2.25, 25.29], [1.79, 2.7, 25.21], [1.9, 6.12, 25.55], [3.48, 5.43, 25.92], [0.71, 5.84, 27.0], [4.74, 7.67, 26.62], [0.07, 11.18, 6.81], [4.51, 9.35, 7.21], [1.51, 8.99, 7.32], [2.96, 9.85, 7.95], [2.85, 14.2, 8.02], [5.45, 13.57, 7.89], [2.6, 11.65, 7.82], [0.0, 11.27, 9.49], [3.13, 9.15, 9.64], [5.88, 8.72, 9.48], [5.78, 13.05, 9.57], [1.18, 13.93, 10.14], [4.34, 13.51, 10.6], [2.5, 11.48, 10.87], [2.73, 7.66, 11.94], [0.94, 9.69, 12.06], [4.09, 10.14, 12.57], [5.62, 9.34, 13.15], [5.46, 12.69, 13.23], [2.04, 12.86, 13.25], [5.35, 15.22, 13.31], [2.63, 7.74, 14.73], [5.93, 10.1, 14.79], [2.52, 10.28, 14.81], [2.35, 13.62, 14.89], [3.88, 12.82, 15.47], [0.94, 13.28, 15.98], [5.24, 15.3, 16.1], [5.47, 11.48, 17.18], [3.67, 9.45, 17.3], [0.73, 8.99, 17.81], [2.26, 9.79, 18.39], [2.1, 14.1, 18.47], [4.78, 13.92, 18.49], [1.98, 11.56, 18.55], [5.36, 11.4, 19.97], [2.57, 9.04, 20.03], [5.25, 8.86, 20.05], [5.08, 13.17, 20.13], [0.52, 13.97, 20.71], [3.67, 13.51, 21.22], [1.88, 11.48, 21.34], [2.1, 7.67, 22.48], [0.27, 9.64, 22.53], [3.43, 10.07, 23.09], [4.97, 9.26, 23.65], [4.8, 12.63, 23.82], [1.5, 12.95, 23.64], [4.65, 15.19, 23.72], [2.13, 7.88, 25.33], [5.33, 9.9, 25.29], [1.82, 10.47, 25.31], [1.64, 13.75, 25.29], [3.07, 12.91, 25.97], [0.04, 13.31, 25.99], [4.54, 15.15, 26.53], [5.23, 5.8, 50.79], [3.41, 4.27, 49.65], [1.38, 5.8, 48.88], [4.43, 4.27, 47.34], [0.28, 5.8, 46.44], [2.21, 4.27, 45.49], [5.26, 5.8, 44.04], [3.31, 4.27, 43.09], [1.37, 5.8, 42.15], [4.41, 4.26, 40.69], [0.26, 5.8, 39.75], [2.21, 4.27, 38.8], [5.26, 5.8, 37.35], [3.31, 4.27, 36.4], [1.37, 5.8, 35.46], [4.41, 4.26, 34.01], [0.25, 5.79, 33.03], [2.2, 4.26, 32.15], [5.15, 5.79, 30.65], [3.22, 4.21, 29.82], [1.37, 5.79, 28.92], [5.23, 8.86, 50.79], [3.41, 7.33, 49.65], [1.38, 8.86, 48.88], [4.43, 7.34, 47.34], [0.28, 8.86, 46.44], [2.21, 7.33, 45.49], [5.26, 8.86, 44.04], [3.31, 7.33, 43.09], [1.37, 8.86, 42.15], [4.41, 7.32, 40.69], [0.26, 8.86, 39.75], [2.21, 7.33, 38.8], [5.26, 8.86, 37.35], [3.31, 7.33, 36.4], [1.37, 8.86, 35.46], [4.41, 7.32, 34.01], [0.25, 8.85, 33.05], [2.2, 7.33, 32.15], [5.24, 8.88, 30.63], [3.23, 7.37, 29.81], [1.39, 8.91, 28.72], [5.23, 11.92, 50.79], [3.41, 10.39, 49.65], [1.38, 11.92, 48.88], [4.43, 10.4, 47.34], [0.28, 11.92, 46.44], [2.21, 10.39, 45.49], [5.26, 11.92, 44.04], [3.31, 10.39, 43.09], [1.37, 11.92, 42.15], [4.41, 10.38, 40.69], [0.26, 11.92, 39.75], [2.21, 10.39, 38.8], [5.26, 11.92, 37.35], [3.31, 10.39, 36.4], [1.37, 11.92, 35.46], [4.41, 10.38, 34.01], [0.25, 11.92, 33.06], [2.2, 10.39, 32.16], [5.24, 11.92, 30.62], [3.22, 10.4, 29.85], [1.38, 11.93, 28.72], [5.23, 14.98, 50.79], [3.41, 13.45, 49.65], [1.38, 14.98, 48.88], [4.43, 13.46, 47.34], [0.28, 14.98, 46.44], [2.21, 13.46, 45.49], [5.26, 14.99, 44.04], [3.31, 13.45, 43.09], [1.37, 14.98, 42.15], [4.41, 13.45, 40.69], [0.26, 14.98, 39.75], [2.21, 13.46, 38.8], [5.26, 14.99, 37.35], [3.31, 13.45, 36.4], [1.37, 14.98, 35.46], [4.41, 13.45, 34.01], [0.25, 14.97, 33.06], [2.2, 13.45, 32.16], [5.22, 14.97, 30.64], [3.22, 13.43, 29.85], [1.39, 14.98, 28.76], [5.23, 2.74, 50.79], [3.41, 1.21, 49.65], [1.38, 2.74, 48.88], [4.43, 1.21, 47.34], [0.28, 2.74, 46.44], [2.21, 1.21, 45.49], [5.26, 2.74, 44.04], [3.31, 1.21, 43.09], [1.37, 2.74, 42.15], [4.41, 1.2, 40.69], [0.26, 2.73, 39.75], [2.21, 1.21, 38.8], [5.26, 2.74, 37.35], [3.31, 1.21, 36.4], [1.37, 2.74, 35.46], [4.41, 1.2, 34.01], [0.25, 2.73, 33.06], [2.2, 1.2, 32.17], [5.24, 2.71, 30.64], [3.23, 1.2, 29.86], [1.35, 2.69, 28.74]], "relaxed_positions_A": [[0.07, 3.53, 6.81], [4.51, 1.7, 7.21], [1.51, 1.34, 7.32], [2.96, 2.2, 7.95], [2.85, 6.55, 8.02], [5.45, 5.92, 7.89], [2.6, 4.0, 7.82], [0.0, 3.62, 9.49], [3.13, 1.5, 9.64], [5.88, 1.07, 9.48], [5.78, 5.39, 9.57], [1.18, 6.27, 10.14], [4.34, 5.86, 10.6], [2.5, 3.82, 10.87], [2.73, 0.0, 11.94], [0.94, 2.03, 12.06], [4.09, 2.49, 12.57], [5.62, 1.69, 13.15], [5.46, 5.03, 13.23], [2.04, 5.21, 13.25], [5.35, 7.57, 13.31], [2.63, 0.08, 14.73], [5.93, 2.44, 14.79], [2.52, 2.62, 14.81], [2.35, 5.97, 14.89], [3.88, 5.17, 15.47], [0.94, 5.62, 15.98], [5.24, 7.65, 16.1], [5.47, 3.82, 17.18], [3.67, 1.79, 17.3], [0.73, 1.34, 17.81], [2.26, 2.14, 18.39], [2.1, 6.45, 18.47], [4.78, 6.27, 18.49], [1.98, 3.91, 18.55], [5.36, 3.74, 19.97], [2.57, 1.38, 20.03], [5.25, 1.21, 20.05], [5.08, 5.51, 20.13], [0.52, 6.31, 20.71], [3.67, 5.86, 21.22], [1.88, 3.83, 21.34], [2.12, 0.0, 22.38], [0.34, 2.12, 22.64], [3.48, 2.55, 23.03], [4.97, 1.65, 23.63], [4.84, 4.97, 23.67], [1.37, 5.29, 24.02], [4.78, 7.49, 23.83], [2.03, 0.21, 25.16], [5.25, 2.24, 25.3], [1.8, 2.69, 25.15], [1.91, 6.11, 25.57], [3.51, 5.43, 25.9], [0.75, 5.84, 27.07], [4.76, 7.67, 26.56], [0.07, 11.18, 6.81], [4.51, 9.35, 7.21], [1.51, 8.99, 7.32], [2.96, 9.85, 7.95], [2.85, 14.2, 8.02], [5.45, 13.57, 7.89], [2.6, 11.65, 7.82], [0.0, 11.27, 9.49], [3.13, 9.15, 9.64], [5.88, 8.72, 9.48], [5.78, 13.05, 9.57], [1.18, 13.93, 10.14], [4.34, 13.51, 10.6], [2.5, 11.48, 10.87], [2.73, 7.66, 11.94], [0.94, 9.69, 12.06], [4.09, 10.14, 12.57], [5.62, 9.34, 13.15], [5.46, 12.69, 13.23], [2.04, 12.86, 13.25], [5.35, 15.22, 13.31], [2.63, 7.74, 14.73], [5.93, 10.1, 14.79], [2.52, 10.28, 14.81], [2.35, 13.62, 14.89], [3.88, 12.82, 15.47], [0.94, 13.28, 15.98], [5.24, 15.3, 16.1], [5.47, 11.48, 17.18], [3.67, 9.45, 17.3], [0.73, 8.99, 17.81], [2.26, 9.79, 18.39], [2.1, 14.1, 18.47], [4.78, 13.92, 18.49], [1.98, 11.56, 18.55], [5.36, 11.4, 19.97], [2.57, 9.04, 20.03], [5.25, 8.86, 20.05], [5.08, 13.17, 20.13], [0.52, 13.97, 20.71], [3.67, 13.51, 21.22], [1.88, 11.48, 21.34], [2.08, 7.67, 22.47], [0.31, 9.67, 22.57], [3.44, 10.07, 23.08], [4.99, 9.27, 23.64], [4.8, 12.63, 23.81], [1.52, 12.92, 23.64], [4.68, 15.19, 23.7], [2.14, 7.85, 25.32], [5.32, 9.9, 25.3], [1.82, 10.48, 25.27], [1.65, 13.74, 25.28], [3.09, 12.92, 25.98], [0.05, 13.31, 25.99], [4.55, 15.16, 26.5], [5.2, 5.78, 50.84], [3.38, 4.26, 49.69], [1.36, 5.79, 48.92], [4.4, 4.26, 47.38], [0.25, 5.79, 46.48], [2.18, 4.26, 45.53], [5.23, 5.79, 44.08], [3.29, 4.25, 43.13], [1.34, 5.78, 42.19], [4.38, 4.25, 40.74], [0.24, 5.78, 39.79], [2.18, 4.26, 38.84], [5.23, 5.79, 37.4], [3.29, 4.25, 36.45], [1.34, 5.78, 35.5], [4.38, 4.25, 34.05], [0.24, 5.78, 33.06], [2.17, 4.23, 32.18], [5.14, 5.78, 30.69], [3.21, 4.21, 29.86], [1.37, 5.79, 28.98], [5.2, 8.85, 50.84], [3.38, 7.32, 49.69], [1.36, 8.85, 48.92], [4.4, 7.32, 47.38], [0.25, 8.85, 46.48], [2.18, 7.32, 45.53], [5.23, 8.85, 44.08], [3.29, 7.31, 43.13], [1.34, 8.85, 42.19], [4.38, 7.31, 40.74], [0.24, 8.84, 39.79], [2.18, 7.32, 38.84], [5.23, 8.85, 37.4], [3.29, 7.31, 36.45], [1.34, 8.85, 35.5], [4.38, 7.31, 34.05], [0.23, 8.84, 33.1], [2.17, 7.33, 32.19], [5.24, 8.85, 30.67], [3.22, 7.35, 29.86], [1.43, 8.89, 28.7], [5.2, 11.91, 50.84], [3.38, 10.38, 49.69], [1.36, 11.91, 48.92], [4.4, 10.38, 47.38], [0.25, 11.91, 46.48], [2.18, 10.38, 45.53], [5.23, 11.91, 44.08], [3.29, 10.38, 43.13], [1.34, 11.91, 42.19], [4.38, 10.37, 40.74], [0.24, 11.9, 39.79], [2.18, 10.38, 38.84], [5.23, 11.91, 37.4], [3.29, 10.38, 36.45], [1.34, 11.91, 35.5], [4.38, 10.37, 34.05], [0.22, 11.91, 33.1], [2.16, 10.38, 32.19], [5.24, 11.91, 30.66], [3.23, 10.37, 29.92], [1.39, 11.89, 28.72], [5.2, 14.97, 50.84], [3.38, 13.44, 49.69], [1.36, 14.97, 48.92], [4.4, 13.44, 47.38], [0.25, 14.97, 46.48], [2.18, 13.44, 45.53], [5.23, 14.97, 44.08], [3.29, 13.44, 43.13], [1.34, 14.97, 42.19], [4.38, 13.43, 40.74], [0.24, 14.97, 39.79], [2.18, 13.44, 38.84], [5.23, 14.97, 37.4], [3.29, 13.44, 36.45], [1.34, 14.97, 35.5], [4.38, 13.43, 34.05], [0.22, 14.96, 33.11], [2.15, 13.43, 32.18], [5.21, 14.95, 30.69], [3.19, 13.42, 29.89], [1.39, 14.98, 28.77], [5.2, 2.72, 50.84], [3.38, 1.19, 49.69], [1.36, 2.72, 48.92], [4.4, 1.2, 47.38], [0.25, 2.72, 46.48], [2.18, 1.2, 45.53], [5.23, 2.73, 44.08], [3.29, 1.19, 43.13], [1.34, 2.72, 42.19], [4.38, 1.19, 40.74], [0.24, 2.72, 39.79], [2.18, 1.2, 38.84], [5.23, 2.73, 37.4], [3.29, 1.19, 36.45], [1.34, 2.72, 35.5], [4.38, 1.19, 34.05], [0.23, 2.72, 33.1], [2.16, 1.18, 32.2], [5.24, 2.71, 30.67], [3.23, 1.21, 29.92], [1.39, 2.68, 28.72]], "largest_force_eV_per_A": 0.042}, "notes_on_the_results": {"warnings": ["Alone, the slab of RuSb₂ has states deep in its gap, as a face that isn't fully reconstructed does. Its bare levels, the dipole and the work may therefore be far from a real surface's, and so may the line-up where the crystals hardly bond.", "The joined cell has next to no gap in r²SCAN, so the offsets depend on how the states there are filled."]}, "run_times": ["structure search with the learned potential PET-MAD and D3 (217 atoms): 495 s on 16 vCPUs (AMD EPYC).", "r²SCAN+rVV10 potentials and edges of a bulk crystal in our DFT code, 2 runs (6 to 28 atoms): 5 to 15 s each on 16 vCPUs (AMD EPYC).", "HSE06 band edges of a bulk crystal in our DFT code (28 atoms): 9 s on 60 vCPUs (AMD EPYC).", "HSE06 band edges of a bulk crystal in our DFT code (6 atoms): 38 s on 16 vCPUs (Intel Xeon).", "r²SCAN+rVV10 relaxation of a slab in our DFT code, 3 runs (105 to 217 atoms): 184 to 4,734 s each on 16 vCPUs (AMD EPYC).", "r²SCAN+rVV10 relaxation of a slab in our DFT code (217 atoms): 1,341 s on 60 vCPUs (Intel Xeon).", "r²SCAN+rVV10 single point of a slab in our DFT code (217 atoms): 692 s on 60 vCPUs (AMD EPYC).", "r²SCAN+rVV10 single point of a slab in our DFT code, 2 runs (105 to 112 atoms): 72 to 233 s each on 16 vCPUs (AMD EPYC, Intel Xeon).", "r²SCAN+rVV10 relaxation of a slab in our DFT code, with no result as it stopped with an error, 3 runs: 2,712 to 4,723 s each on 16 vCPUs (AMD EPYC, Intel Xeon).", "r²SCAN+rVV10 single point of a slab in our DFT code, with no result as it stopped with an error, 2 runs: 1,457 to 2,175 s each on 16 vCPUs (AMD EPYC, Intel Xeon)."]}